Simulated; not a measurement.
{"material": "perovskite CaTiO₃ with 6 Sn for Ti in 8 formula units, with its cations in a quasi-random order, stress-free", "wanted": "its energy against competing phases", "series": ["perovskite ATiO₃ with 6 Sn for Ti in 8 formula units, with its cations in a quasi-random order, stress-free: A changes", "perovskite CaTiO₃ with 6 M for Ti in 8 formula units, with its cations in a quasi-random order, stress-free: M changes", "perovskite CaTiO₃ with n times 1 Sn for Ti, with its cations in a quasi-random order, stress-free: the share changes"], "method": "Plane-wave PAW DFT in VASP 6.6.1 (a patched build, r10), at 0 K and without spin, in a neutral periodic cell, Ca₈Ti₂Sn₆O₂₄. It has a cutoff of 600 eV, mostly the GW potentials, a correction for Pulay stress, and 8 k-points, moved a quarter of a step off Γ. Its cations' order is the one in that cell whose pair correlations are nearest to a random alloy's. The learned potential PET-MAD searched for distortions from 34 shaken starts, and PBEsol relaxed its lowest 2 minima and went on from the lowest. As the cell repeats, its remaining Ti atoms form endless rows of sites under 4 Å apart. Each functional relaxed the atoms and the lattice itself, and went on downhill wherever a vibration at Γ was unstable, alone or with a strain, whose stiffness was taken from the learned potential. So only distortions with this cell's period were tried. Each other phase has its own search and relaxations, in a cell and on a k-mesh of its own. HSE06's energies are for the r²SCAN+rVV10 structures, as PBEsol's on a fine k-mesh plus the hybrid's change from it on a coarse one.", "definitions": "A formula unit is that of the undoped host, CaTiO₃, with its share of any added or missing atoms. Energies have no zero-point or thermal part, and no surfaces. A cell's framework is the bonds of the cations on Ti's sites, up to 1.3 times each one's mean length. The cell counts as its phase while it keeps most of the ideal framework's bonds, gains few others, and keeps roughly its shape, so it may be tilted, distorted, or rebuilt around a dopant. Coordinations are Hoppe's effective ones. Other compounds of these elements, which weren't tried, may lie lower.", "known_errors": ["These energies have no check against measurements for such oxides.", "In four cases, finer k-meshes moved these energies by up to 1.5 meV per formula unit (6% of that difference), and HSE06's by up to 4 meV (1% of that one).", "A doped cell is one arrangement, and not an average over them. So the arrangement, and the cell's shape, can decide the sign of a change, and of a trend with the share.", "The learned potential slightly favours polar forms. Of the first 135 cells that were searched again from another seed, two ended lower, by 1 and 4 meV per formula unit. "], "a_formula_unit_could_split_into": {"perovskite CaTiO₃": 0.25, "perovskite CaSnO₃": 0.75}, "its energy over the compounds into which it could split, in meV per formula unit": {"r²SCAN+rVV10": 31.0, "PBEsol": 31.8, "LDA": 33.5, "HSE06": 32.5, "methods_agree_on_the_sign": "yes"}, "each_phase_in_r²SCAN+rVV10": {"perovskite": {"space_group": "P2_1", "a_b_c_A": [3.914, 3.916, 3.912], "volume_per_formula_unit_A3": 59.92, "mean_bond_A_and_coordination": {"Ca": [2.436, 6.8], "Sn": [2.055, 6.0], "Ti": [1.961, 5.7]}, "framework's_bonds": {"ideal": 48, "lost": 0, "new": 0}, "largest_shift_from_an_ideal_site_A": 0.66, "HSE06_gap_eV": 4.73}, "perovskite CaTiO₃": {"space_group": "Pnma", "a_b_c_A": [3.813, 3.813, 3.802], "volume_per_formula_unit_A3": 55.25, "mean_bond_A_and_coordination": {"Ca": [2.462, 7.7], "Ti": [1.953, 6.0]}, "framework's_bonds": {"ideal": 24, "lost": 0, "new": 0}, "largest_shift_from_an_ideal_site_A": 0.44, "HSE06_gap_eV": 3.97}, "perovskite CaSnO₃": {"space_group": "Pnma", "a_b_c_A": [3.949, 3.949, 3.936], "volume_per_formula_unit_A3": 61.37, "mean_bond_A_and_coordination": {"Ca": [2.429, 6.5], "Sn": [2.062, 6.0]}, "framework's_bonds": {"ideal": 24, "lost": 0, "new": 0}, "largest_shift_from_an_ideal_site_A": 0.62, "HSE06_gap_eV": 4.28}}, "run_times": ["a search with the learned potential PET-MAD, 3 runs (20 to 40 atoms): 67 to 149 s each on 16 vCPUs (AMD EPYC).", "PBEsol relaxation in VASP, 3 runs (40 atoms): 192 to 307 s each on 32 vCPUs (Intel Xeon).", "PBEsol forces on displaced atoms in VASP, 7 runs (40 atoms): 1,246 to 2,322 s each on 32 vCPUs (AMD EPYC, Intel Xeon).", "r²SCAN+rVV10 relaxation in VASP (40 atoms): 785 s on 32 vCPUs (Intel Xeon).", "PBEsol permittivity and Born charges by perturbation theory in VASP, 2 runs (40 atoms): 1,494 to 1,846 s each on 32 vCPUs (AMD EPYC).", "r²SCAN+rVV10 forces on displaced atoms in VASP, 5 runs (40 atoms): 878 to 1,518 s each on 32 vCPUs (AMD EPYC).", "r²SCAN+rVV10 relaxation under constant forces in VASP, 2 runs (40 atoms): 1,388 to 1,549 s each on 32 vCPUs (AMD EPYC, Intel Xeon).", "r²SCAN+rVV10 levels on a fine mesh in VASP (40 atoms): 957 s on 32 vCPUs (AMD EPYC).", "PBEsol relaxation under constant forces in VASP, 2 runs (40 atoms): 333 to 425 s each on 32 vCPUs (AMD EPYC).", "PBEsol levels on a fine mesh in VASP, 2 runs (40 atoms): 623 to 769 s each on 32 vCPUs (AMD EPYC).", "LDA relaxation in VASP (40 atoms): 530 s on 32 vCPUs (AMD EPYC).", "LDA forces on displaced atoms in VASP, 3 runs (40 atoms): 249 to 1,194 s each on 32 vCPUs (AMD EPYC, Intel Xeon).", "LDA permittivity and Born charges by perturbation theory in VASP (40 atoms): 2,116 s on 32 vCPUs (AMD EPYC).", "LDA relaxation under constant forces in VASP, 2 runs (40 atoms): 409 to 597 s each on 32 vCPUs (AMD EPYC).", "LDA levels on a fine mesh in VASP (40 atoms): 544 s on 32 vCPUs (AMD EPYC).", "HSE06 single point in VASP, 3 runs (20 to 40 atoms): 344 to 982 s each on 32 vCPUs (AMD EPYC, Intel Xeon).", "dielectric-dependent hybrid single point in VASP (40 atoms): 760 s on 32 vCPUs (Intel Xeon).", "PBEsol relaxation in VASP, 4 runs (20 atoms): 103 to 178 s each on 16 vCPUs (AMD EPYC, Intel Xeon).", "PBEsol forces on displaced atoms in VASP, 4 runs (20 atoms): 582 to 704 s each on 16 vCPUs (AMD EPYC, Intel Xeon).", "r²SCAN+rVV10 relaxation in VASP, 2 runs (20 atoms): 630 to 691 s each on 16 vCPUs (AMD EPYC).", "PBEsol permittivity and Born charges by perturbation theory in VASP, 2 runs (20 atoms): 832 to 872 s each on 16 vCPUs (AMD EPYC).", "r²SCAN+rVV10 forces on displaced atoms in VASP, 5 runs (20 atoms): 498 to 1,066 s each on 16 vCPUs (AMD EPYC, Intel Xeon).", "LDA relaxation in VASP, 2 runs (20 atoms): 141 to 183 s each on 16 vCPUs (AMD EPYC, Intel Xeon).", "LDA forces on displaced atoms in VASP, 3 runs (20 atoms): 151 to 623 s each on 16 vCPUs (AMD EPYC).", "PBEsol levels on a fine mesh in VASP, 2 runs (20 atoms): 107 to 136 s each on 16 vCPUs (Intel Xeon)."]}